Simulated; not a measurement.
{"formula": "Pt(SeO3)2", "space_group": "Pa-3", "property": "orbital make-up of the electronic states", "method": {"name": "r²SCAN, with Löwdin's projections of the states", "program": "our DFT code", "known_error": "In our tests on 61 crystals, our DFT code and VASP agreed within 0.05 eV on a centre and 1 point on a share nine times in ten, but another choice of orbitals often changes a share by 10 to 60% of itself, and typically moves a centre by 0.1 eV, or by 0.3 for an early metal's d and 0.7 for a metal's p."}, "notes": ["Our DFT code projects the states on free atoms' orbitals, made orthogonal by Löwdin's method, and our own script averages over energy, so counts and shares are approximate.", "A shell's centre is the mean energy of the middle 80% of its filled states, over all its element's atoms, and its marks are the means around their 10% and 90% points. Its count includes its share of the bonds, so a formally empty shell has one too.", "What a shell has below the lowest energy that is counted, as in the 2s bands of N, O and F, is left out, so its count can be short.", "Energies are from the valence-band top, and states are counted down to −12 eV. A shell may have gaps between its marks, so its centre is a mean and needn't be a level. Weight in a distant band can pull a mark far out, and the centre too.", "The shares of the highest filled and the lowest empty state are means over any states that are degenerate with them. Those within 0.3 eV can differ, since a flatter band nearby can outweigh that state.", "The rest of the states lies in shells that aren't named, such as most elements' outer s, or in no orbital, as between the atoms. Most metals' empty p shells aren't projected on, so their neighbours' counts and shares take in part of that weight.", "These states are calculated without spin–orbit coupling, which would split Pt 5d and Se 4p.", "The remaining notes are on the crystal's structure and ground state.", "In our tests on compounds of Rh, Ir, Pd, Pt or Au with oxygen or a halogen, the gap in r²SCAN was typically 30 to 50% narrower than HSE06's, which may itself be too wide."], "values": {"filled_shells": {"Pt 5d": {"electrons_per_atom": 7.4, "centre_eV": -3.96, "lower_mark_eV": -7.4, "upper_mark_eV": -0.7}, "Se 4p": {"electrons_per_atom": 2.1, "centre_eV": -5.61, "lower_mark_eV": -7.7, "upper_mark_eV": -1.7}, "O 2p": {"electrons_per_atom": 4.7, "centre_eV": -3.78, "lower_mark_eV": -7.2, "upper_mark_eV": -1.2}}, "shares_within_0.3_eV_of_the_valence_band_top_percent": {"O 2p": 61, "Pt 5d": 37, "Se 4p": 1, "the rest": 1}, "shares_within_0.3_eV_of_the_conduction_band_bottom_percent": {"Pt 5d": 50, "O 2p": 27, "Se 4p": 6, "the rest": 17}, "shares_of_the_highest_filled_state_percent": {"O 2p": 62, "Pt 5d": 37, "the rest": 1}, "shares_of_the_lowest_empty_state_percent": {"Pt 5d": 51, "O 2p": 23, "Se 4p": 7, "the rest": 18}}, "structure": {"cell": {"a": 7.951}, "sites": [["Pt", "4a", 0, 0, 0], ["Se", "8c", 0.3347, 0.3347, 0.3347], ["O", "24d", 0.0228, 0.5257, 0.7487]], "relaxed_in": "r²SCAN", "starting_structure": "a guess, made by putting other elements into another crystal's structure, and relaxing or resizing it with learned potentials"}, "ground_state": {"method": "r²SCAN", "program": "our DFT code", "energy_above_hull_meV_per_atom": 0, "magnetic_order": "none"}, "run_times": {"this_property": ["Our DFT code, r²SCAN single point with density of states (36 atoms, 4×4×4 k-mesh, 7×7×7 k-mesh for the density of states): 25 s on 16 vCPUs (AMD EPYC)."]}}